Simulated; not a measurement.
{"material": "P2₁/c Ba₂Bi₂O₅(100) on F-43m BeSe(111)A", "family": "junctions of semiconductors and insulators", "design": {"substrate": "BeSe", "film": "Ba2Bi2O5", "fit": 1}, "method": "One abrupt interface between two stoichiometric slabs in vacuum, at 0 K, with the film strained to the substrate. Indices are on the axes of each space group's standard setting. Each crystal was relaxed beforehand in r²SCAN+rVV10 in VASP. The learned potential PET-MAD ranked its faces and endings, and with D3 chose the arrangement, and but for magnetic metals and some other magnets set the film's thinning and inner displacements and each slab's far face, which DFT holds as they are. r²SCAN+rVV10 in our DFT code (PAW, 480 eV, dipole correction) relaxed up to 6 Å on each side of the interface, and the same atoms of each slab alone, for up to three pairs of endings. The values are those of the pair whose joined cell has the lowest energy in that DFT, once their unlike far faces are allowed for. The joined cells have the same atoms, and what one far face costs more than another is taken from single points of the same method, on slabs as wide as one repeat of the ending, which have those far faces, as the potential relaxed them, under the same top. Band edges are those of the unstrained bulk crystals in HSE06, plus any spin–orbit shift, lined up by the atoms' potentials in each slab's middle, and followed to the interface along any field there. The spin–orbit shifts of Ba₂Bi₂O₅ are HSE06's own, on that build. They're how far the whole zone's edges move, against the mean potential, when the coupling is turned on. The spin–orbit shifts of BeSe are from r²SCAN in VASP.", "check_against_measurements": {"summary": "The valence offsets were compared with published measurements on 103 pairs, whatever face was measured, and the conduction offsets on 40, many of them derived from measured gaps. They were 0.91 and 0.93 eV off (root mean square). Half of the valence offsets were within 0.38 eV, but 19 missed by over 1 eV, and the worst by 3.9 eV. Sorted afterwards, those with a face that is said to be made neutral by a partly filled plane, or with a warning of a field, did no better than predicting no change, and those with a gap of over 6 eV were about 1.2 eV off. The work and the dipole are unchecked. About a fifth of the library was added after this comparison: most of its magnets, ordered alloys and semimetals, every crystal of over 24 atoms, and those with Pr, Nd or a noble gas.", "properties": {"valence offset": {"bar": "missed, with a mean error in a change of 0.92 eV, against a bar of 0.35 and 1.76 for predicting no change", "least_change_taken_as_resolved": "0.95 eV"}, "conduction offset": {"bar": "missed, with a mean error in a change of 0.70 eV, against a bar of 0.35 and 1.42 for predicting no change", "least_change_taken_as_resolved": "0.95 eV"}}}, "known_limit": "Our DFT code often warns that a k-mesh, which is shifted off Γ, lacks the crystal's symmetry. For 107 bulk crystals with that warning, the HSE06 gaps were within 0.1 eV of VASP's. Its effect on the slabs is untested.", "warnings": ["Nothing tests how far the two crystals would react in time, or whether this interface could be grown. Other faces, endings or oxygen contents can give very different values."], "caution": "Some of these results are doubtful; see the notes after them.", "substrate": {"formula": "BeSe", "space_group": "F-43m", "lattice_lengths_A": [5.156, 5.156, 5.156], "face": "(111)A", "cells_in_the_ending": 4, "outer_planes_before_relaxing": "Be₃, Se₄ at 0.7 Å, Be₄ at 3.0 Å", "on_the_relaxed_bare_face": "each element's outermost atom lies at a depth of 0.0 Å for Be and 0.1 Å for Se", "hse06_gap_eV": 3.34, "r2scan_rvv10_gap_without_spin_orbit_coupling_eV": 3.06, "spin_orbit_coupling_included": true, "bare_ionisation_energy_eV": 5.64, "bare_electron_affinity_eV": 2.31}, "film": {"formula": "Ba2Bi2O5", "space_group": "P2_1/c", "lattice_lengths_A": [7.339, 7.543, 6.07], "face": "(100)", "cells_in_the_ending": 1, "outer_planes_before_relaxing": "O, Bi₂ at 0.9 Å, O₄ at 2.2 Å, Ba₂ at 2.6 Å (the cut goes through a plane of O₂, and leaves it partly filled, with O)", "on_the_relaxed_bare_face": "each element's outermost atom lies at a depth of 0.0 Å for O, 0.4 Å for Bi and 2.3 Å for Ba", "note": "The lattice lengths are the unstrained crystal's, and the bare levels the strained film's.", "hse06_gap_eV": 2.7, "r2scan_rvv10_gap_without_spin_orbit_coupling_eV": 2.18, "spin_orbit_coupling_included": true, "bare_ionisation_energy_eV": 5.38, "bare_electron_affinity_eV": 2.69}, "fit": "2 cells of Ba₂Bi₂O₅(100) on 8 of BeSe(111)A, with [010] along [10-1], in 92.1 Å² and 236 atoms; the film is strained by +4.0% and −3.3% in the plane and +0.6% along its normal", "values": {"valence_offset_eV": -1.09, "conduction_offset_eV": -1.73, "work_of_separation_J_per_m2": 0.96, "shortest_distance_across_A": 1.52, "interface_dipole_eV": -1.36, "alignment": "staggered (type II), with the lower conduction edge in Ba₂Bi₂O₅ and the higher valence edge in BeSe"}, "standard_errors": {}, "definitions": {"valence_offset_eV": "The film's valence edge less the substrate's.", "conduction_offset_eV": "The film's conduction edge less the substrate's.", "work_of_separation_J_per_m2": "The energy to part the interface into two relaxed slabs, with the film still strained.", "shortest_distance_across_A": "The shortest distance between an atom of the substrate and one of the film.", "interface_dipole_eV": "How far joining raises the film's levels against the substrate's, from where a common vacuum level puts them."}, "search": ["the learned potential PET-MAD, with D3's dispersion, relaxed 32 placings of 2 pairs of endings, and has a work of separation of 1.05 J/m² for this one", "BeSe(111)A is made neutral by a partly filled outer plane, and ends, before relaxing and in 4 cells of its face, in Be₃, Se₄ at 0.7 Å, Be₄ at 3.0 Å", "Ba₂Bi₂O₅ ends, before relaxing and in one cell of its face, in O, Bi₂ at 0.9 Å, O₄ at 2.2 Å, Ba₂ at 2.6 Å (the cut goes through a plane of O₂, and leaves it partly filled, with O)"], "other_endings": null, "bonding": "shortest distance across 1.52 Å (O–Be, the film's atom first); contacts within 1.17 times their covalent radii and 0.7 Å of both atoms' shortest: O–Be 2.2 per nm² at 1.52–1.54 Å", "structure": {"cell_A": [[7.291, 0.0, 0.0], [0.0, 12.628, 0.0], [0.0, 0.0, 57.6]], "symbols": "Be Se Se Se Se Be Be Be Be Se Se Se Se Be Be Be Be Se Se Se Se Be Be Be Be Se Se Se Se Be Be Be Be Se Se Se Se Be Be Be Be Se Se Se Se Be Be Be Be Se Se Se Se Be Be Be Be Se Se Se Se Be Be Be Be Se Se Se Se Be Be Be Be Se Se Se Se Be Be Be Be Se Se Se Se Be Be Be Be Se Se Se Se Be Be Be Be Se Se Se Se Be Be Be Be Se Se Se Se Be Be Be Be Se Se Se Se Be Be Be Be Se Se Se Se Be Be Be O Bi Bi O O O O Ba Ba Ba Ba O O O O Bi Bi O O Bi Bi O O O O Ba Ba Ba Ba O O O O Bi Bi O O Bi Bi O O O O Ba Ba Ba Ba O O O O Bi Bi O O Bi Bi O O O O Ba Ba Ba Ba O O O O Bi Bi O O Bi Bi O O O O Ba Ba Ba Ba O O O O Bi Bi O O Bi Bi O O O O Ba Ba Ba Ba O O O O Bi Bi O", "substrate_atoms": 128, "positions_from_the_learned_potential_A": [[1.83, 3.15, 6.52], [1.83, 1.05, 6.62], [3.64, 4.2, 6.62], [5.47, 1.05, 6.59], [0.01, 4.2, 6.62], [1.82, 5.4, 7.49], [7.17, 2.03, 7.49], [5.47, 5.26, 7.56], [3.77, 2.03, 7.49], [3.65, 2.1, 9.72], [5.47, 5.26, 9.74], [0.0, 2.1, 9.72], [1.83, 5.26, 9.72], [7.27, 0.01, 10.46], [1.82, 3.16, 10.46], [3.67, 0.01, 10.46], [5.47, 3.13, 10.46], [5.47, 3.16, 12.69], [7.29, 6.31, 12.69], [1.82, 3.16, 12.69], [0.0, 0.0, 12.69], [1.82, 1.05, 13.43], [3.65, 4.21, 13.43], [5.47, 1.05, 13.43], [7.29, 4.21, 13.43], [7.29, 4.21, 15.66], [5.47, 1.05, 15.66], [3.65, 4.21, 15.66], [1.82, 1.05, 15.66], [3.65, 2.1, 16.41], [5.47, 5.26, 16.41], [7.29, 2.1, 16.41], [1.82, 5.26, 16.41], [1.82, 5.26, 18.64], [7.29, 2.1, 18.64], [5.47, 5.26, 18.64], [3.65, 2.1, 18.64], [5.47, 3.16, 19.38], [7.29, 6.31, 19.38], [1.82, 3.16, 19.38], [0.0, 0.0, 19.38], [7.29, -0.0, 21.62], [1.82, 3.16, 21.62], [3.65, -0.0, 21.62], [5.47, 3.16, 21.62], [7.29, 4.21, 22.36], [5.47, 1.05, 22.36], [3.65, 4.21, 22.36], [1.82, 1.05, 22.36], [1.82, 1.04, 24.58], [3.62, 4.21, 24.58], [5.47, 1.06, 24.57], [7.28, 4.21, 24.57], [1.8, 5.26, 25.37], [0.01, 2.11, 25.35], [5.44, 5.26, 25.32], [3.63, 2.11, 25.3], [3.67, 2.11, 27.56], [5.3, 5.3, 27.56], [0.02, 2.06, 27.55], [1.82, 5.33, 27.59], [1.76, 3.27, 28.36], [3.71, 12.55, 27.65], [5.56, 3.19, 27.59], [5.47, 9.47, 6.52], [5.47, 7.37, 6.62], [7.29, 10.52, 6.62], [1.82, 7.36, 6.59], [3.65, 10.52, 6.62], [5.47, 11.71, 7.49], [3.53, 8.35, 7.49], [1.83, 11.57, 7.56], [0.13, 8.35, 7.49], [0.0, 8.42, 9.72], [1.82, 11.58, 9.74], [3.65, 8.42, 9.72], [5.47, 11.58, 9.72], [3.63, 6.33, 10.46], [5.47, 9.47, 10.46], [0.02, 6.33, 10.46], [1.83, 9.45, 10.46], [1.82, 9.47, 12.69], [3.65, 12.63, 12.69], [5.47, 9.47, 12.69], [3.65, 6.31, 12.69], [5.47, 7.37, 13.43], [0.0, 10.52, 13.43], [1.82, 7.37, 13.43], [3.65, 10.52, 13.43], [3.65, 10.52, 15.66], [1.82, 7.37, 15.66], [7.29, 10.52, 15.66], [5.47, 7.37, 15.66], [7.29, 8.42, 16.41], [1.82, 11.58, 16.41], [3.65, 8.42, 16.41], [5.47, 11.58, 16.41], [5.47, 11.58, 18.64], [3.65, 8.42, 18.64], [1.82, 11.58, 18.64], [7.29, 8.42, 18.64], [1.82, 9.47, 19.38], [3.65, 12.63, 19.38], [5.47, 9.47, 19.38], [3.65, 6.31, 19.38], [3.65, 6.31, 21.62], [5.47, 9.47, 21.62], [7.29, 6.31, 21.62], [1.82, 9.47, 21.62], [3.65, 10.52, 22.36], [1.82, 7.37, 22.36], [7.29, 10.52, 22.36], [5.47, 7.37, 22.36], [5.45, 7.37, 24.57], [0.02, 10.53, 24.58], [1.83, 7.36, 24.58], [3.65, 10.52, 24.59], [5.49, 11.58, 25.33], [3.63, 8.42, 25.4], [1.84, 11.58, 25.37], [0.0, 8.42, 25.26], [7.28, 8.42, 27.5], [1.82, 11.64, 27.6], [3.67, 8.33, 27.61], [5.6, 11.62, 27.58], [5.38, 9.49, 27.59], [7.2, 6.23, 27.55], [2.15, 9.65, 28.44], [5.39, 7.79, 51.08], [3.29, 6.93, 50.52], [5.05, 9.81, 50.67], [6.5, 9.85, 49.22], [1.62, 6.71, 49.18], [3.58, 8.81, 49.4], [4.22, 11.89, 49.22], [6.47, 7.1, 48.82], [1.65, 10.42, 48.69], [5.32, 10.36, 46.91], [2.73, 7.2, 46.85], [0.59, 8.85, 46.34], [0.18, 11.97, 46.39], [5.2, 7.65, 46.48], [2.87, 10.75, 46.42], [1.31, 10.8, 45.07], [6.7, 7.66, 45.07], [5.82, 9.53, 44.18], [2.18, 6.38, 44.18], [3.04, 8.25, 43.28], [4.95, 11.39, 43.29], [6.49, 11.48, 41.93], [1.5, 8.32, 41.93], [3.84, 10.2, 41.95], [4.14, 7.05, 41.95], [6.33, 8.66, 41.5], [1.66, 11.82, 41.49], [5.32, 11.81, 39.6], [2.7, 8.64, 39.6], [0.52, 10.26, 39.14], [0.21, 7.09, 39.14], [5.16, 8.97, 39.17], [2.86, 12.14, 39.16], [1.31, 12.21, 37.81], [6.7, 9.07, 37.81], [5.82, 10.94, 36.92], [2.18, 7.78, 36.92], [3.04, 9.65, 36.02], [4.95, 6.48, 36.03], [6.51, 6.53, 34.66], [1.52, 9.67, 34.62], [3.82, 11.64, 34.68], [4.21, 8.47, 34.73], [6.35, 10.09, 34.26], [1.68, 6.94, 34.24], [5.33, 6.9, 32.39], [2.77, 10.15, 32.3], [0.52, 11.73, 31.8], [0.07, 8.51, 31.73], [5.21, 10.54, 31.9], [2.89, 7.39, 31.94], [1.46, 7.33, 30.47], [6.83, 10.29, 30.58], [1.89, 9.49, 29.92], [5.39, 1.47, 51.08], [3.29, 0.61, 50.52], [5.05, 3.49, 50.67], [6.5, 3.53, 49.22], [1.62, 0.4, 49.18], [3.58, 2.5, 49.4], [4.22, 5.58, 49.22], [6.47, 0.79, 48.82], [1.65, 4.1, 48.69], [5.32, 4.04, 46.91], [2.73, 0.89, 46.85], [0.59, 2.53, 46.34], [0.18, 5.65, 46.39], [5.2, 1.33, 46.48], [2.87, 4.44, 46.42], [1.31, 4.49, 45.07], [6.7, 1.35, 45.07], [5.82, 3.22, 44.18], [2.18, 0.06, 44.18], [3.04, 1.93, 43.28], [4.95, 5.08, 43.29], [6.49, 5.16, 41.93], [1.5, 2.0, 41.93], [3.84, 3.89, 41.95], [4.14, 0.74, 41.95], [6.33, 2.34, 41.5], [1.66, 5.5, 41.49], [5.32, 5.49, 39.6], [2.7, 2.33, 39.6], [0.52, 3.95, 39.14], [0.21, 0.77, 39.14], [5.16, 2.66, 39.17], [2.86, 5.83, 39.16], [1.31, 5.89, 37.81], [6.7, 2.75, 37.81], [5.82, 4.62, 36.92], [2.18, 1.47, 36.92], [3.04, 3.34, 36.02], [4.95, 0.17, 36.03], [6.5, 0.22, 34.66], [1.53, 3.37, 34.6], [3.82, 5.32, 34.7], [4.21, 2.15, 34.73], [6.34, 3.77, 34.25], [1.67, 0.64, 34.23], [5.27, 0.55, 32.4], [2.75, 3.83, 32.24], [0.53, 5.43, 31.73], [7.28, 2.19, 31.74], [5.19, 4.29, 31.92], [2.84, 1.09, 31.89], [1.34, 0.99, 30.47], [6.79, 3.99, 30.57], [1.78, 3.14, 29.88]], "relaxed_positions_A": [[1.83, 3.15, 6.52], [1.83, 1.05, 6.62], [3.64, 4.2, 6.62], [5.47, 1.05, 6.59], [0.01, 4.2, 6.62], [1.82, 5.4, 7.49], [7.17, 2.03, 7.49], [5.47, 5.26, 7.56], [3.77, 2.03, 7.49], [3.65, 2.1, 9.72], [5.47, 5.26, 9.74], [0.0, 2.1, 9.72], [1.83, 5.26, 9.72], [7.27, 0.01, 10.46], [1.82, 3.16, 10.46], [3.67, 0.01, 10.46], [5.47, 3.13, 10.46], [5.47, 3.16, 12.69], [7.29, 6.31, 12.69], [1.82, 3.16, 12.69], [0.0, 0.0, 12.69], [1.82, 1.05, 13.43], [3.65, 4.21, 13.43], [5.47, 1.05, 13.43], [7.29, 4.21, 13.43], [7.29, 4.21, 15.66], [5.47, 1.05, 15.66], [3.65, 4.21, 15.66], [1.82, 1.05, 15.66], [3.65, 2.1, 16.41], [5.47, 5.26, 16.41], [7.29, 2.1, 16.41], [1.82, 5.26, 16.41], [1.82, 5.26, 18.64], [7.29, 2.1, 18.64], [5.47, 5.26, 18.64], [3.65, 2.1, 18.64], [5.47, 3.16, 19.38], [7.29, 6.31, 19.38], [1.82, 3.16, 19.38], [0.0, 0.0, 19.38], [7.29, 0.0, 21.62], [1.82, 3.16, 21.62], [3.65, 0.0, 21.62], [5.47, 3.16, 21.62], [7.29, 4.21, 22.36], [5.47, 1.05, 22.36], [3.65, 4.21, 22.36], [1.82, 1.05, 22.36], [1.82, 1.04, 24.59], [3.62, 4.21, 24.59], [5.47, 1.06, 24.59], [7.27, 4.21, 24.59], [1.8, 5.26, 25.38], [0.01, 2.11, 25.36], [5.43, 5.27, 25.34], [3.63, 2.11, 25.29], [3.66, 2.11, 27.57], [5.29, 5.3, 27.61], [0.02, 2.05, 27.58], [1.82, 5.33, 27.61], [1.75, 3.26, 28.37], [3.7, 12.55, 27.65], [5.55, 3.19, 27.6], [5.47, 9.47, 6.52], [5.47, 7.37, 6.62], [7.29, 10.52, 6.62], [1.82, 7.36, 6.59], [3.65, 10.52, 6.62], [5.47, 11.71, 7.49], [3.53, 8.35, 7.49], [1.83, 11.57, 7.56], [0.13, 8.35, 7.49], [0.0, 8.42, 9.72], [1.82, 11.58, 9.74], [3.65, 8.42, 9.72], [5.47, 11.58, 9.72], [3.63, 6.33, 10.46], [5.47, 9.47, 10.46], [0.02, 6.33, 10.46], [1.83, 9.45, 10.46], [1.82, 9.47, 12.69], [3.65, 12.63, 12.69], [5.47, 9.47, 12.69], [3.65, 6.31, 12.69], [5.47, 7.37, 13.43], [0.0, 10.52, 13.43], [1.82, 7.37, 13.43], [3.65, 10.52, 13.43], [3.65, 10.52, 15.66], [1.82, 7.37, 15.66], [7.29, 10.52, 15.66], [5.47, 7.37, 15.66], [7.29, 8.42, 16.41], [1.82, 11.58, 16.41], [3.65, 8.42, 16.41], [5.47, 11.58, 16.41], [5.47, 11.58, 18.64], [3.65, 8.42, 18.64], [1.82, 11.58, 18.64], [7.29, 8.42, 18.64], [1.82, 9.47, 19.38], [3.65, 12.63, 19.38], [5.47, 9.47, 19.38], [3.65, 6.31, 19.38], [3.65, 6.31, 21.62], [5.47, 9.47, 21.62], [7.29, 6.31, 21.62], [1.82, 9.47, 21.62], [3.65, 10.52, 22.36], [1.82, 7.37, 22.36], [7.29, 10.52, 22.36], [5.47, 7.37, 22.36], [5.45, 7.37, 24.58], [0.01, 10.53, 24.59], [1.82, 7.36, 24.59], [3.65, 10.52, 24.6], [5.49, 11.59, 25.34], [3.62, 8.42, 25.39], [1.83, 11.57, 25.38], [0.0, 8.42, 25.28], [7.27, 8.42, 27.53], [1.8, 11.65, 27.62], [3.64, 8.32, 27.62], [5.58, 11.61, 27.62], [5.37, 9.48, 27.61], [7.2, 6.22, 27.56], [2.16, 9.66, 28.45], [5.42, 7.78, 51.05], [3.32, 6.92, 50.5], [5.08, 9.8, 50.64], [6.53, 9.84, 49.2], [1.65, 6.71, 49.16], [3.61, 8.81, 49.38], [4.25, 11.89, 49.19], [6.5, 7.1, 48.8], [1.68, 10.41, 48.67], [5.35, 10.36, 46.89], [2.76, 7.2, 46.83], [0.62, 8.84, 46.32], [0.21, 11.96, 46.37], [5.23, 7.64, 46.46], [2.9, 10.75, 46.4], [1.34, 10.8, 45.05], [6.73, 7.66, 45.04], [5.85, 9.53, 44.16], [2.2, 6.37, 44.15], [3.07, 8.24, 43.26], [4.98, 11.39, 43.26], [6.52, 11.47, 41.91], [1.52, 8.32, 41.9], [3.87, 10.2, 41.93], [4.17, 7.05, 41.93], [6.36, 8.65, 41.48], [1.69, 11.81, 41.47], [5.34, 11.8, 39.58], [2.73, 8.64, 39.57], [0.55, 10.26, 39.11], [0.24, 7.08, 39.12], [5.19, 8.97, 39.14], [2.89, 12.14, 39.14], [1.34, 12.2, 37.79], [6.73, 9.06, 37.78], [5.85, 10.93, 36.9], [2.2, 7.78, 36.89], [3.07, 9.65, 36.0], [4.98, 6.48, 36.0], [6.52, 6.52, 34.64], [1.56, 9.66, 34.61], [3.84, 11.63, 34.68], [4.25, 8.46, 34.72], [6.39, 10.09, 34.24], [1.7, 6.93, 34.21], [5.36, 6.92, 32.34], [2.82, 10.15, 32.31], [0.58, 11.73, 31.86], [0.12, 8.52, 31.76], [5.26, 10.57, 31.92], [2.92, 7.42, 31.93], [1.48, 7.36, 30.47], [6.91, 10.32, 30.6], [1.91, 9.49, 29.95], [5.42, 1.47, 51.05], [3.32, 0.61, 50.5], [5.08, 3.49, 50.64], [6.53, 3.53, 49.2], [1.65, 0.39, 49.16], [3.61, 2.5, 49.38], [4.25, 5.57, 49.19], [6.5, 0.79, 48.8], [1.68, 4.1, 48.67], [5.35, 4.04, 46.89], [2.76, 0.88, 46.83], [0.62, 2.53, 46.32], [0.21, 5.65, 46.37], [5.23, 1.33, 46.46], [2.9, 4.43, 46.4], [1.34, 4.48, 45.05], [6.73, 1.34, 45.04], [5.85, 3.22, 44.16], [2.2, 0.06, 44.15], [3.07, 1.93, 43.26], [4.98, 5.07, 43.26], [6.52, 5.16, 41.91], [1.52, 2.0, 41.9], [3.87, 3.88, 41.93], [4.17, 0.74, 41.93], [6.36, 2.34, 41.48], [1.69, 5.5, 41.47], [5.34, 5.49, 39.58], [2.73, 2.33, 39.57], [0.55, 3.94, 39.11], [0.24, 0.77, 39.12], [5.19, 2.65, 39.14], [2.89, 5.82, 39.14], [1.34, 5.89, 37.79], [6.73, 2.75, 37.78], [5.85, 4.62, 36.9], [2.2, 1.46, 36.89], [3.07, 3.34, 36.0], [4.98, 0.16, 36.0], [6.52, 0.22, 34.64], [1.57, 3.36, 34.59], [3.84, 5.31, 34.7], [4.24, 2.14, 34.73], [6.38, 3.76, 34.24], [1.69, 0.63, 34.2], [5.31, 0.58, 32.36], [2.8, 3.84, 32.24], [0.59, 5.43, 31.79], [7.34, 2.21, 31.78], [5.25, 4.29, 31.95], [2.88, 1.12, 31.89], [1.37, 1.01, 30.48], [6.85, 4.0, 30.6], [1.81, 3.13, 29.91]], "largest_force_eV_per_A": 0.01}, "notes_on_the_results": {"warnings": ["BeSe's bare levels, and so the dipole, are those of its partly filled plane, and may be far from a real surface's. So may the line-up, where the crystals hardly bond.", "Ba₂Bi₂O₅'s bare levels, and so the dipole, are those of its partly filled plane, and may be far from a real surface's. So may the line-up, where the crystals hardly bond.", "The comparison with measurements ranked the pairs of endings by their works of separation less the learned potential's costs of cutting their faces, and wasn't repeated with this ranking.", "The comparison with measurements had no search of the whole zone, and took every spin–orbit shift from r²SCAN, so it doesn't test how the edges of Ba₂Bi₂O₅ are found here."], "why_null": "Values of other_endings that aren't known to be sound are left out."}, "run_times": ["structure search with the learned potential PET-MAD and D3 (236 atoms): 694 s on 16 vCPUs (Intel Xeon).", "r²SCAN+rVV10 potentials and edges of a bulk crystal in our DFT code, 2 runs (2 to 18 atoms): 5 to 12 s each on 16 vCPUs (Intel Xeon).", "HSE06 band edges of a bulk crystal in our DFT code (2 atoms): 9 s on 16 vCPUs (AMD EPYC).", "HSE06 band edges of a bulk crystal in our DFT code (18 atoms): 12 s on 60 vCPUs (AMD EPYC).", "r²SCAN+rVV10 relaxation of a slab in our DFT code, 5 runs (108 to 236 atoms): 68 to 1,378 s each on 16 vCPUs (AMD EPYC, Intel Xeon).", "r²SCAN+rVV10 single point of a slab in our DFT code, 5 runs (108 to 236 atoms): 82 to 769 s each on 16 vCPUs (AMD EPYC, Intel Xeon).", "r²SCAN+rVV10 single points of two or three slabs that differ in their far faces, for the ranking, in our DFT code (64 to 72 atoms): 129 s on 16 vCPUs (Intel Xeon).", "HSE06 band edges of BeSe, at listed points and over the zone, in our DFT code (2 atoms): 7 s on 16 vCPUs (AMD EPYC).", "HSE06 band edges of Ba₂Bi₂O₅, at listed points and over the zone, in our DFT code (18 atoms): 14 s on 16 vCPUs (Intel Xeon).", "HSE06 band edges of Ba₂Bi₂O₅ over the zone, without and with spin–orbit coupling, each started from r²SCAN, in our DFT code (18 atoms): 200 s on 16 vCPUs (Intel Xeon)."]}